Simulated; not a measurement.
{"material": "Fm-3m Na₂Te(110) on Pnma LaYO₃(100)", "family": "junctions of semiconductors and insulators", "design": {"substrate": "LaYO3", "film": "Na2Te", "fit": 1}, "method": "One abrupt interface between two stoichiometric slabs in vacuum, at 0 K, with the film strained to the substrate. Indices are on the axes of each space group's standard setting. Each crystal was relaxed beforehand in r²SCAN+rVV10 in VASP. The learned potential PET-MAD ranked its faces and endings, and with D3 chose the arrangement, and but for magnetic metals and some other magnets set the film's thinning and inner displacements and each slab's far face, which DFT holds as they are. r²SCAN+rVV10 in our DFT code (PAW, 480 eV, dipole correction) relaxed up to 6 Å on each side of the interface, and the same atoms of each slab alone, for up to three pairs of endings. The values are those of the pair with the highest work of separation less the cost of its two cuts, which is the potential's less what the bare slabs gain in DFT. Band edges are those of the unstrained bulk crystals in HSE06, plus any spin–orbit shift from r²SCAN in VASP, lined up by the atoms' potentials in each slab's middle, and followed to the interface along any field there.", "check_against_measurements": {"summary": "The valence offsets were compared with published measurements on 103 pairs, whatever face was measured, and the conduction offsets on 40, many of them derived from measured gaps. They were 0.91 and 0.93 eV off (root mean square). Half of the valence offsets were within 0.38 eV, but 19 missed by over 1 eV, and the worst by 3.9 eV. Sorted afterwards, those with a face that is said to be made neutral by a partly filled plane, or with a warning of a field, did no better than predicting no change, and those with a gap of over 6 eV were about 1.2 eV off. The work and the dipole are unchecked. About a fifth of the library was added after this comparison: most of its magnets, ordered alloys and semimetals, every crystal of over 24 atoms, and those with Pr, Nd or a noble gas.", "properties": {"valence offset": {"bar": "missed, with a mean error in a change of 0.92 eV, against a bar of 0.35 and 1.76 for predicting no change", "least_change_taken_as_resolved": "0.95 eV"}, "conduction offset": {"bar": "missed, with a mean error in a change of 0.70 eV, against a bar of 0.35 and 1.42 for predicting no change", "least_change_taken_as_resolved": "0.95 eV"}}}, "known_limit": "Our DFT code often warns that a k-mesh, which is shifted off Γ, lacks the crystal's symmetry. For 107 bulk crystals with that warning, the HSE06 gaps were within 0.1 eV of VASP's. Its effect on the slabs is untested.", "warnings": ["Nothing tests how far the two crystals would react in time, or whether this interface could be grown. Other faces, endings or oxygen contents can give very different values."], "caution": "Some of these results are doubtful; see the notes after them.", "substrate": {"formula": "LaYO3", "space_group": "Pnma", "lattice_lengths_A": [6.075, 8.487, 5.868], "face": "(100)", "cells_in_the_ending": 1, "outer_planes_before_relaxing": "O₂, LaO at 0.8 Å, Y₂ at 1.2 Å, LaO at 1.5 Å", "on_the_relaxed_bare_face": "each element's outermost atom lies at a depth of 0.0 Å for O, 0.6 Å for La and 0.8 Å for Y", "hse06_gap_eV": 6.36, "r2scan_rvv10_gap_without_spin_orbit_coupling_eV": 4.99, "spin_orbit_coupling_included": true, "bare_ionisation_energy_eV": 6.53, "bare_electron_affinity_eV": 0.17}, "film": {"formula": "Na2Te", "space_group": "Fm-3m", "lattice_lengths_A": [7.223, 7.223, 7.223], "face": "(110)", "cells_in_the_ending": 1, "outer_planes_before_relaxing": "Na₂Te, Na₂Te at 2.6 Å", "on_the_relaxed_bare_face": "each element's outermost atom lies at a depth of 0.0 Å for Te and 0.1 Å for Na", "note": "The lattice lengths are the unstrained crystal's, and the bare levels the strained film's.", "hse06_gap_eV": 2.72, "r2scan_rvv10_gap_without_spin_orbit_coupling_eV": 2.66, "spin_orbit_coupling_included": true, "bare_ionisation_energy_eV": 5.09, "bare_electron_affinity_eV": 2.37}, "fit": "4 cells of Na₂Te(110) on 3 of LaYO₃(100), with [1-10] along [01-1], in 149.4 Å² and 276 atoms; the film is strained by +1.8% and −0.5% in the plane and −0.3% along its normal", "values": {"valence_offset_eV": 1.43, "conduction_offset_eV": -2.2, "work_of_separation_J_per_m2": 0.61, "shortest_distance_across_A": 2.21, "interface_dipole_eV": 0.0, "alignment": "straddling (type I), with the lower conduction edge in Na₂Te and the higher valence edge in Na₂Te"}, "standard_errors": {}, "definitions": {"valence_offset_eV": "The film's valence edge less the substrate's.", "conduction_offset_eV": "The film's conduction edge less the substrate's.", "work_of_separation_J_per_m2": "The energy to part the interface into two relaxed slabs, with the film still strained.", "shortest_distance_across_A": "The shortest distance between an atom of the substrate and one of the film.", "interface_dipole_eV": "How far joining raises the film's levels against the substrate's, from where a common vacuum level puts them."}, "search": ["the learned potential PET-MAD, with D3's dispersion, relaxed 32 placings, and has a work of separation of 0.70 J/m² for this one", "LaYO₃ ends, before relaxing and in one cell of its face, in O₂, LaO at 0.8 Å, Y₂ at 1.2 Å, LaO at 1.5 Å", "Na₂Te ends, before relaxing and in one cell of its face, in Na₂Te, Na₂Te at 2.6 Å"], "other_endings": [], "bonding": "shortest distance across 2.21 Å (Na–O, the film's atom first); contacts within 1.17 times their covalent radii and 0.7 Å of both atoms' shortest: Na–O 5.4 per nm² at 2.21–2.49 Å, Na–Y 2.0 per nm² at 3.05–4.00 Å, Te–Y 3.3 per nm² at 3.26–3.75 Å, Te–La 2.0 per nm² at 3.29–3.37 Å, Na–La 0.7 per nm² at 3.85 Å", "structure": {"cell_A": [[5.868, 8.487, 0.0], [-11.735, 8.487, 0.0], [0.0, 0.0, 50.4]], "symbols": "O O O La Y Y La O O O O O O La Y Y La O O O O O O La Y Y La O O O O O O La Y Y La O O O O O O La Y Y La O O O O O O La Y Y La O O O O O O La Y Y La O O O O O O La Y Y La O O O O O O La Y Y La O O O O O O La Y Y La O O O O O O La Y Y La O O O O O O La Y Y La O O O O O O La Y Y La O O O O O O La Y Y La O O O O O O La Y Y La O O O O O O La Y Y La O O O O O O La Y Y La O O O O O O La Y Y La O O O Na Na Te Na Na Te Na Na Te Na Na Te Na Na Te Na Na Te Na Na Te Na Na Te Na Na Te Na Na Te Na Na Te Na Na Te Na Na Te Na Na Te Na Na Te Na Na Te Na Na Te Na Na Te Na Na Te Na Na Te Na Na Te Na Na Te Na Na Te Na Na Te Na Na Te Na Na Te Na Na Te Na Na Te Na Na Te Na Na Te Na Na Te Na Na Te", "substrate_atoms": 180, "positions_from_the_learned_potential_A": [[-0.75, 12.59, 6.77], [-0.75, 8.62, 6.77], [-3.59, 10.61, 7.23], [-5.92, 14.85, 7.42], [-2.77, 8.58, 7.63], [-2.77, 12.63, 7.63], [0.06, 10.61, 7.72], [-8.16, 6.36, 7.84], [-4.6, 13.36, 8.79], [-10.47, 7.86, 8.79], [-1.86, 12.18, 9.5], [-1.86, 9.03, 9.5], [-5.1, 10.61, 10.18], [-3.07, 14.85, 10.26], [-5.84, 8.5, 10.58], [-5.84, 12.72, 10.58], [-2.85, 10.61, 10.94], [-6.59, 6.37, 10.88], [-4.06, 13.32, 11.79], [-9.93, 7.9, 11.79], [-1.13, 12.14, 12.47], [-1.13, 9.07, 12.47], [-3.7, 10.61, 13.28], [-5.77, 14.85, 13.34], [-2.93, 8.49, 13.64], [-2.93, 12.73, 13.64], [-0.09, 10.61, 13.95], [-8.04, 6.37, 14.01], [-4.74, 13.32, 14.82], [-10.61, 7.9, 14.82], [-1.81, 12.14, 15.5], [-1.81, 9.07, 15.5], [-5.1, 10.61, 16.32], [-3.03, 14.85, 16.38], [-5.87, 8.49, 16.68], [-5.87, 12.73, 16.68], [-2.84, 10.61, 16.98], [-6.63, 6.37, 17.05], [-4.06, 13.32, 17.86], [-9.93, 7.9, 17.86], [-1.13, 12.14, 18.54], [-1.13, 9.07, 18.54], [-3.65, 10.61, 19.4], [-5.75, 14.85, 19.43], [-2.93, 8.48, 19.69], [-2.91, 12.72, 19.75], [-0.13, 10.61, 20.13], [-8.05, 6.36, 20.07], [-4.73, 13.33, 20.93], [-10.56, 7.84, 20.95], [-1.73, 12.11, 21.63], [-1.76, 8.99, 21.61], [-5.15, 10.63, 22.34], [-2.98, 14.81, 22.48], [-5.84, 8.42, 22.62], [-5.75, 12.76, 22.8], [-2.97, 10.5, 22.94], [-6.6, 6.38, 22.9], [-3.79, 13.05, 23.86], [-9.5, 8.25, 23.78], [-6.62, 12.59, 6.77], [-6.62, 8.62, 6.77], [-9.45, 10.61, 7.23], [-0.05, 6.36, 7.42], [-8.63, 8.58, 7.63], [-8.63, 12.63, 7.63], [-5.81, 10.61, 7.72], [3.57, 6.36, 7.84], [1.27, 4.88, 8.79], [1.27, 7.86, 8.79], [-7.73, 12.18, 9.5], [-7.73, 9.03, 9.5], [0.77, 2.12, 10.18], [2.8, 6.37, 10.26], [-11.71, 8.5, 10.58], [0.03, 4.23, 10.58], [-8.71, 10.61, 10.94], [-6.59, 14.85, 10.88], [1.81, 4.83, 11.79], [1.81, 7.9, 11.79], [-6.99, 12.14, 12.47], [-6.99, 9.07, 12.47], [-9.56, 10.61, 13.28], [0.09, 6.37, 13.34], [-8.8, 8.49, 13.64], [2.93, 4.24, 13.64], [-5.96, 10.61, 13.95], [3.7, 6.37, 14.01], [1.13, 4.83, 14.82], [1.13, 7.9, 14.82], [-7.68, 12.14, 15.5], [-7.68, 9.07, 15.5], [0.76, 2.12, 16.32], [2.84, 6.37, 16.38], [0.0, 0.0, 16.68], [0.0, 4.24, 16.68], [-8.71, 10.61, 16.98], [-6.63, 14.85, 17.05], [1.81, 4.83, 17.86], [1.81, 7.9, 17.86], [-6.99, 12.14, 18.54], [-6.99, 9.07, 18.54], [-9.5, 10.62, 19.35], [0.09, 6.4, 19.42], [-8.78, 8.49, 19.72], [2.94, 4.27, 19.71], [-5.99, 10.63, 20.02], [3.72, 6.36, 20.12], [1.09, 4.86, 20.84], [1.1, 7.95, 20.96], [-7.58, 12.26, 21.58], [-7.59, 9.23, 21.48], [0.81, 2.12, 22.23], [3.01, 6.35, 22.54], [-11.54, 8.47, 22.82], [0.05, 4.3, 22.68], [-8.8, 10.73, 22.89], [-6.46, 14.89, 23.33], [1.99, 4.57, 23.62], [2.11, 8.21, 23.74], [-0.75, 4.11, 6.77], [5.12, 8.62, 6.77], [2.28, 10.61, 7.23], [-5.92, 6.36, 7.42], [3.1, 8.58, 7.63], [-2.77, 4.14, 7.63], [0.06, 2.12, 7.72], [-2.29, 6.36, 7.84], [-4.6, 4.88, 8.79], [-4.6, 7.86, 8.79], [-1.86, 3.69, 9.5], [4.01, 9.03, 9.5], [0.77, 10.61, 10.18], [-3.07, 6.37, 10.26], [0.03, 8.5, 10.58], [-5.84, 4.23, 10.58], [-2.85, 2.12, 10.94], [-0.72, 6.37, 10.88], [-4.06, 4.83, 11.79], [-4.06, 7.9, 11.79], [-1.13, 3.66, 12.47], [4.74, 9.07, 12.47], [2.17, 10.61, 13.28], [-5.77, 6.37, 13.34], [2.93, 8.49, 13.64], [-2.93, 4.24, 13.64], [-0.09, 2.12, 13.95], [-2.17, 6.37, 14.01], [-4.74, 4.83, 14.82], [-4.74, 7.9, 14.82], [-1.81, 3.66, 15.5], [4.06, 9.07, 15.5], [0.76, 10.61, 16.32], [-3.03, 6.37, 16.38], [0.0, 8.49, 16.68], [0.0, 12.73, 16.68], [-2.84, 2.12, 16.98], [-0.76, 6.37, 17.05], [-4.06, 4.83, 17.86], [-4.06, 7.9, 17.86], [-1.13, 3.66, 18.54], [4.74, 9.07, 18.54], [2.18, 10.59, 19.5], [-5.8, 6.32, 19.41], [2.96, 8.46, 19.74], [-2.92, 4.24, 19.72], [-0.09, 2.12, 20.01], [-2.19, 6.36, 20.09], [-4.82, 4.73, 20.85], [-4.79, 7.92, 20.81], [-1.62, 3.49, 21.4], [4.21, 8.98, 21.58], [0.58, 10.59, 22.56], [-2.98, 6.46, 22.44], [0.09, 8.36, 22.89], [-5.7, 4.34, 22.83], [2.91, 10.58, 22.75], [-0.79, 6.31, 23.12], [-3.51, 4.39, 23.39], [-3.94, 8.24, 23.61], [-0.86, 1.86, 43.57], [-3.51, 3.71, 43.57], [-0.72, 4.91, 43.63], [-2.18, 5.97, 41.14], [0.73, 3.83, 41.14], [-5.12, 4.9, 41.21], [-0.72, 1.73, 38.62], [-3.66, 3.82, 38.62], [-0.72, 4.9, 38.62], [-2.19, 5.98, 36.07], [0.74, 3.82, 36.07], [-5.12, 4.9, 36.07], [-0.72, 1.73, 33.52], [-3.66, 3.82, 33.52], [-0.72, 4.9, 33.52], [-2.19, 5.98, 30.98], [0.74, 3.82, 30.98], [-5.12, 4.9, 30.98], [-0.75, 1.85, 28.34], [-3.64, 3.98, 28.5], [-0.63, 4.97, 28.31], [-2.36, 4.79, 25.41], [1.63, 4.06, 25.79], [-5.37, 5.06, 26.07], [-6.73, 6.1, 43.57], [-9.38, 7.96, 43.57], [-6.59, 9.15, 43.63], [-8.05, 10.22, 41.14], [-5.14, 8.08, 41.14], [-10.99, 9.15, 41.21], [-6.59, 5.98, 38.62], [-9.52, 8.07, 38.62], [-6.59, 9.14, 38.62], [-8.05, 10.22, 36.07], [-5.12, 8.07, 36.07], [-10.99, 9.14, 36.07], [-6.59, 5.98, 33.52], [-9.52, 8.07, 33.52], [-6.59, 9.14, 33.52], [-8.05, 10.22, 30.98], [-5.12, 8.07, 30.98], [-10.99, 9.14, 30.98], [-6.65, 5.91, 28.55], [-9.23, 7.88, 29.0], [-6.53, 8.96, 28.46], [-8.29, 8.61, 25.71], [-4.38, 7.97, 25.83], [-0.75, 2.01, 25.22], [2.07, 6.1, 43.57], [-0.58, 7.96, 43.57], [2.22, 9.15, 43.63], [0.76, 10.22, 41.14], [3.66, 8.08, 41.14], [-2.19, 9.15, 41.21], [2.21, 5.98, 38.62], [-0.72, 8.07, 38.62], [2.21, 9.14, 38.62], [0.75, 10.22, 36.07], [3.68, 8.07, 36.07], [-2.19, 9.14, 36.07], [2.21, 5.98, 33.52], [-0.72, 8.07, 33.52], [2.21, 9.14, 33.52], [0.75, 10.22, 30.98], [3.68, 8.07, 30.98], [-2.19, 9.14, 30.98], [2.04, 6.15, 28.83], [-0.75, 8.09, 28.34], [2.25, 9.13, 28.48], [0.97, 10.6, 26.09], [3.14, 8.23, 25.68], [-1.7, 9.49, 25.8], [-3.8, 10.35, 43.57], [-6.44, 12.2, 43.57], [-3.65, 13.39, 43.63], [-5.11, 14.46, 41.14], [-2.2, 12.32, 41.14], [-8.06, 13.39, 41.21], [-3.65, 10.22, 38.62], [-6.59, 12.31, 38.62], [-3.66, 13.39, 38.62], [-5.12, 14.46, 36.07], [-2.19, 12.31, 36.07], [-8.06, 13.39, 36.07], [-3.65, 10.22, 33.52], [-6.59, 12.31, 33.52], [-3.66, 13.39, 33.52], [-5.12, 14.46, 30.98], [-2.19, 12.31, 30.98], [-8.06, 13.39, 30.98], [-3.58, 10.29, 28.35], [-6.57, 12.08, 28.45], [-3.82, 13.51, 28.33], [-5.19, 14.28, 25.43], [-2.44, 12.62, 25.75], [-7.09, 11.57, 25.5]], "relaxed_positions_A": [[-0.75, 12.59, 6.77], [-0.75, 8.62, 6.77], [-3.59, 10.61, 7.23], [-5.92, 14.85, 7.42], [-2.77, 8.58, 7.63], [-2.77, 12.63, 7.63], [0.06, 10.61, 7.72], [-8.16, 6.36, 7.84], [-4.6, 13.36, 8.79], [-10.47, 7.86, 8.79], [-1.86, 12.18, 9.5], [-1.86, 9.03, 9.5], [-5.1, 10.61, 10.18], [-3.07, 14.85, 10.26], [-5.84, 8.5, 10.58], [-5.84, 12.72, 10.58], [-2.85, 10.61, 10.94], [-6.59, 6.37, 10.88], [-4.06, 13.32, 11.79], [-9.93, 7.9, 11.79], [-1.13, 12.14, 12.47], [-1.13, 9.07, 12.47], [-3.7, 10.61, 13.28], [-5.77, 14.85, 13.34], [-2.93, 8.49, 13.64], [-2.93, 12.73, 13.64], [-0.09, 10.61, 13.95], [-8.04, 6.37, 14.01], [-4.74, 13.32, 14.82], [-10.61, 7.9, 14.82], [-1.81, 12.14, 15.5], [-1.81, 9.07, 15.5], [-5.1, 10.61, 16.32], [-3.03, 14.85, 16.38], [-5.87, 8.49, 16.68], [-5.87, 12.73, 16.68], [-2.84, 10.61, 16.98], [-6.63, 6.37, 17.05], [-4.06, 13.32, 17.86], [-9.93, 7.9, 17.86], [-1.13, 12.14, 18.54], [-1.13, 9.07, 18.54], [-3.64, 10.61, 19.42], [-5.74, 14.86, 19.42], [-2.92, 8.48, 19.69], [-2.9, 12.72, 19.75], [-0.13, 10.61, 20.14], [-8.05, 6.36, 20.06], [-4.72, 13.31, 20.92], [-10.56, 7.86, 20.95], [-1.72, 12.12, 21.63], [-1.75, 8.99, 21.61], [-5.16, 10.63, 22.35], [-2.96, 14.82, 22.48], [-5.83, 8.42, 22.62], [-5.73, 12.76, 22.79], [-2.97, 10.5, 22.95], [-6.58, 6.38, 22.9], [-3.78, 13.06, 23.86], [-9.49, 8.25, 23.77], [-6.62, 12.59, 6.77], [-6.62, 8.62, 6.77], [-9.45, 10.61, 7.23], [-0.05, 6.36, 7.42], [-8.63, 8.58, 7.63], [-8.63, 12.63, 7.63], [-5.81, 10.61, 7.72], [3.57, 6.36, 7.84], [1.27, 4.88, 8.79], [1.27, 7.86, 8.79], [-7.73, 12.18, 9.5], [-7.73, 9.03, 9.5], [0.77, 2.12, 10.18], [2.8, 6.37, 10.26], [-11.71, 8.5, 10.58], [0.03, 4.23, 10.58], [-8.71, 10.61, 10.94], [-6.59, 14.85, 10.88], [1.81, 4.83, 11.79], [1.81, 7.9, 11.79], [-6.99, 12.14, 12.47], [-6.99, 9.07, 12.47], [-9.56, 10.61, 13.28], [0.09, 6.37, 13.34], [-8.8, 8.49, 13.64], [2.93, 4.24, 13.64], [-5.96, 10.61, 13.95], [3.7, 6.37, 14.01], [1.13, 4.83, 14.82], [1.13, 7.9, 14.82], [-7.68, 12.14, 15.5], [-7.68, 9.07, 15.5], [0.76, 2.12, 16.32], [2.84, 6.37, 16.38], [0.0, 0.0, 16.68], [0.0, 4.24, 16.68], [-8.71, 10.61, 16.98], [-6.63, 14.85, 17.05], [1.81, 4.83, 17.86], [1.81, 7.9, 17.86], [-6.99, 12.14, 18.54], [-6.99, 9.07, 18.54], [-9.49, 10.63, 19.39], [0.09, 6.4, 19.42], [-8.78, 8.49, 19.72], [2.94, 4.27, 19.71], [-5.97, 10.63, 20.01], [3.72, 6.37, 20.1], [1.1, 4.85, 20.85], [1.11, 7.97, 20.96], [-7.58, 12.28, 21.58], [-7.58, 9.21, 21.48], [0.78, 2.12, 22.26], [3.02, 6.34, 22.53], [-11.53, 8.47, 22.83], [0.05, 4.3, 22.68], [-8.81, 10.73, 22.86], [-6.45, 14.88, 23.33], [1.99, 4.56, 23.62], [2.11, 8.21, 23.75], [-0.75, 4.11, 6.77], [5.12, 8.62, 6.77], [2.28, 10.61, 7.23], [-5.92, 6.36, 7.42], [3.1, 8.58, 7.63], [-2.77, 4.14, 7.63], [0.06, 2.12, 7.72], [-2.29, 6.36, 7.84], [-4.6, 4.88, 8.79], [-4.6, 7.86, 8.79], [-1.86, 3.69, 9.5], [4.01, 9.03, 9.5], [0.77, 10.61, 10.18], [-3.07, 6.37, 10.26], [0.03, 8.5, 10.58], [-5.84, 4.23, 10.58], [-2.85, 2.12, 10.94], [-0.72, 6.37, 10.88], [-4.06, 4.83, 11.79], [-4.06, 7.9, 11.79], [-1.13, 3.66, 12.47], [4.74, 9.07, 12.47], [2.17, 10.61, 13.28], [-5.77, 6.37, 13.34], [2.93, 8.49, 13.64], [-2.93, 4.24, 13.64], [-0.09, 2.12, 13.95], [-2.17, 6.37, 14.01], [-4.74, 4.83, 14.82], [-4.74, 7.9, 14.82], [-1.81, 3.66, 15.5], [4.06, 9.07, 15.5], [0.76, 10.61, 16.32], [-3.03, 6.37, 16.38], [0.0, 8.49, 16.68], [0.0, 12.73, 16.68], [-2.84, 2.12, 16.98], [-0.76, 6.37, 17.05], [-4.06, 4.83, 17.86], [-4.06, 7.9, 17.86], [-1.13, 3.66, 18.54], [4.74, 9.07, 18.54], [2.18, 10.59, 19.53], [-5.79, 6.32, 19.41], [2.96, 8.46, 19.74], [-2.91, 4.24, 19.72], [-0.09, 2.11, 20.01], [-2.18, 6.36, 20.08], [-4.8, 4.72, 20.86], [-4.78, 7.93, 20.82], [-1.62, 3.51, 21.4], [4.22, 8.97, 21.58], [0.56, 10.58, 22.61], [-2.98, 6.46, 22.43], [0.1, 8.35, 22.88], [-5.69, 4.34, 22.83], [2.91, 10.57, 22.75], [-0.79, 6.31, 23.14], [-3.52, 4.39, 23.42], [-3.94, 8.23, 23.6], [-0.92, 1.87, 43.68], [-3.57, 3.73, 43.67], [-0.78, 4.92, 43.74], [-2.24, 5.99, 41.25], [0.67, 3.85, 41.25], [-5.18, 4.92, 41.31], [-0.78, 1.75, 38.72], [-3.72, 3.84, 38.72], [-0.78, 4.91, 38.72], [-2.25, 5.99, 36.17], [0.69, 3.84, 36.17], [-5.18, 4.91, 36.17], [-0.78, 1.75, 33.63], [-3.72, 3.84, 33.63], [-0.78, 4.91, 33.63], [-2.25, 5.99, 31.08], [0.69, 3.84, 31.08], [-5.18, 4.91, 31.08], [-0.82, 1.88, 28.39], [-3.71, 3.99, 28.55], [-0.7, 4.98, 28.45], [-2.39, 4.79, 25.42], [1.66, 4.03, 25.78], [-5.4, 5.06, 26.16], [-6.79, 6.12, 43.68], [-9.44, 7.97, 43.67], [-6.64, 9.16, 43.74], [-8.1, 10.23, 41.25], [-5.2, 8.09, 41.25], [-11.05, 9.16, 41.31], [-6.65, 5.99, 38.72], [-9.58, 8.08, 38.72], [-6.65, 9.16, 38.72], [-8.11, 10.23, 36.17], [-5.18, 8.08, 36.17], [-11.05, 9.16, 36.17], [-6.65, 5.99, 33.63], [-9.58, 8.08, 33.63], [-6.65, 9.16, 33.63], [-8.11, 10.23, 31.08], [-5.18, 8.08, 31.08], [-11.05, 9.16, 31.08], [-6.72, 5.93, 28.62], [-9.39, 7.95, 28.95], [-6.62, 8.98, 28.59], [-8.34, 8.67, 25.72], [-4.37, 7.95, 25.81], [-0.76, 2.0, 25.3], [2.01, 6.12, 43.68], [-0.64, 7.97, 43.67], [2.16, 9.16, 43.74], [0.7, 10.23, 41.25], [3.61, 8.09, 41.25], [-2.25, 9.16, 41.31], [2.16, 5.99, 38.72], [-0.78, 8.08, 38.72], [2.15, 9.16, 38.72], [0.69, 10.23, 36.17], [3.62, 8.08, 36.17], [-2.25, 9.16, 36.17], [2.16, 5.99, 33.63], [-0.78, 8.08, 33.63], [2.15, 9.16, 33.63], [0.69, 10.23, 31.08], [3.62, 8.08, 31.08], [-2.25, 9.16, 31.08], [1.98, 6.17, 28.91], [-0.8, 8.11, 28.39], [2.2, 9.15, 28.55], [0.95, 10.6, 26.06], [3.13, 8.19, 25.71], [-1.77, 9.55, 25.91], [-3.85, 10.36, 43.68], [-6.5, 12.22, 43.67], [-3.71, 13.41, 43.74], [-5.17, 14.47, 41.25], [-2.26, 12.34, 41.25], [-8.12, 13.4, 41.31], [-3.71, 10.23, 38.72], [-6.65, 12.33, 38.72], [-3.71, 13.4, 38.72], [-5.18, 14.48, 36.17], [-2.25, 12.33, 36.17], [-8.11, 13.4, 36.17], [-3.71, 10.23, 33.63], [-6.65, 12.33, 33.63], [-3.71, 13.4, 33.63], [-5.18, 14.48, 31.08], [-2.25, 12.33, 31.08], [-8.11, 13.4, 31.08], [-3.66, 10.3, 28.37], [-6.66, 12.09, 28.46], [-3.89, 13.52, 28.43], [-5.21, 14.27, 25.39], [-2.49, 12.63, 25.79], [-7.04, 11.54, 25.51]], "largest_force_eV_per_A": 0.055}, "notes_on_the_results": {"warnings": ["The joined cell has rearranged, moving an atom of Te in Na₂Te by 2.2 Å, and another search could end elsewhere."]}, "run_times": ["structure search with the learned potential PET-MAD and D3 (276 atoms): 665 s on 16 vCPUs (AMD EPYC).", "r²SCAN+rVV10 potentials and edges of a bulk crystal in our DFT code, 2 runs (3 to 20 atoms): 5 to 8 s each on 16 vCPUs (AMD EPYC).", "HSE06 band edges of a bulk crystal in our DFT code (20 atoms): 29 s on 60 vCPUs (AMD EPYC).", "HSE06 band edges of a bulk crystal in our DFT code (3 atoms): 6 s on 16 vCPUs (AMD EPYC).", "r²SCAN+rVV10 relaxation of a slab in our DFT code, 3 runs (96 to 276 atoms): 110 to 2,153 s each on 16 vCPUs (Intel Xeon).", "r²SCAN+rVV10 single point of a slab in our DFT code, 3 runs (96 to 276 atoms): 95 to 469 s each on 16 vCPUs (Intel Xeon)."]}